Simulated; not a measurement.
{"reaction": "WCl5 + HOSiH2OSiH2OH → W(OSiH2OSiH2OH)Cl4 + HCl", "site": "HOSiH2OSiH2OH stands for a pair of neighbouring silanols. The surface is silica.", "what": "Exchange. It breaks W–Cl and H–O, and makes W–O and H–Cl.", "about": "In area-selective deposition, unwanted growth often starts at a few sites or flaws of the surface that should stay bare. This is one first reaction at such a site, of a precursor, a fragment of one, an inhibitor, a co-reactant or a by-product. The second reactant is a small molecule that stands for one site of a surface, and its other groups only cap the bonds that would go on into the solid. It's free in the gas, so it lacks the solid's stiffness, crowding and neighbouring sites, and a cap that bends round and binds can set a value or a trend. Each molecule is taken as a monomer, though some dimerise, as many of Al's do. The entropies and rates are those of two free molecules, so they don't give a chance of sticking to a surface. The reaction was listed by rule, so the same pair may react faster in another way, and its molecules may never have been made. A complex may be held by a cap, and needn't be the lowest. Formulas show which atoms were joined at the start, and no multiple bonds.", "method": {"program": "PySCF 2.15.1, in Gaussian basis sets with density fitting. Elements beyond Kr have scalar-relativistic core potentials, and lighter ones no relativity.", "search": "The learned potential OrbMol-v2 searched each molecule's shapes, conformers and spins. It sought the path from random guesses with the bonds half made, and by drawing the free molecules together, and followed each saddle down on both sides. Isomers of one complex are taken to interconvert freely.", "structures": "The lowest few forms of each molecule and the lowest path's saddles were relaxed in ωB97X-D3(BJ), in def2-TZVP with def2-SVP on C and H. So were that path's intermediates, and the reactants' complex and the deepest one where the potential binds them by over 34 kJ/mol, in one whole spin. That functional also gave the harmonic vibrations (by finite differences), the dipoles, the Mayer bond orders and the Hirshfeld charges, whose free atoms are spherical, spin-restricted Hartree–Fock ones.", "energies": "Single points on those structures in def2-TZVPD, with no counterpoise correction. ωB97M-V is the main method, and each molecule has the spin that is lowest in it. Open shells are unrestricted, and so is a singlet saddle, pair's complex or molecule with a partly filled d shell, where ωB97X-D3(BJ) finds that lower. Those states were tested for stability only in that functional, from which the others start. The d⁰ molecules of Cr, Ru and Os were tested too, unless a doubt says otherwise, but are taken as open shells only where all four functionals prefer that by 8 kJ/mol or more, since exact exchange favours it. Other singlet molecules are restricted and untested. r²SCAN has no exact exchange, and usually puts barriers too low. Spin–orbit coupling is left out, but for the levels of free O, OH and halogen atoms, which are from separate first-order PBE0 runs in our DFT code.", "thermal_terms": "Ideal gases at 1 bar, of rigid rotors with unscaled harmonic vibrations, each in one conformer. The entropy of modes under about 100 cm⁻¹ is damped by Grimme's formula. All the methods share these terms.", "rates": "Transition-state theory from the free reactants over each saddle, with Eckart's tunnelling. That is in series with their meeting, as hard spheres 5 Å across, and with the products' parting, by detailed balance with such a meeting (or for a single product, with its falling apart at kT/h). They're forward rates, in the limit of high pressure, with any complex in a steady state. An error of 10 kJ/mol changes one eightfold at 300 °C. The shared entropies' error can be tenfold too, and isn't in the spread."}, "known_errors": ["Against measurements on small molecules, ωB97M-V missed three of our five marks. Its reaction enthalpies are off by 7 kJ/mol on average (8%) in 27 cases with no transition metal, which passed, and by 20 (24%) in 14 with one, which missed. Its 16 rates of abstraction are off threefold on average, which passed. Its 12 other rates are off twentyfold, and their changes between like cases by 106%, which missed. The worst are its only two of transition metals: Ti(NMe2)4 with NH3 is ten million times too slow, for no known reason, and Fe(CO)4 with H2, which changes spin, 20,000 times too fast. Its 20 activation energies are off by 7 kJ/mol (42%), which missed. In that order CCSD(T), which lacks that Ti case, is off by 6%, 16%, elevenfold, eightfold and 21%. Four more cases have no calculated rate. Nearly all the rates are of silanes and germanes, and none is of Mo, W, Ru, Rh or Ir, nor of an exchange between centres, a silylation, an addition to an oxo or a transfer of O.", "DFT refines only the potential's lowest saddle for a stage, unless that fails. ", "No site's model was checked against a measurement on a surface. So a small difference between two sites may be chance."], "molecules": {"WCl5": {"spin": "doublet", "reacting_bonds": ["W–Cl 2.30 Å, order 1.10"], "charges_e": ["W +0.51"], "dipole_D": 0.77, "symmetry_number": 6}, "HOSiH2OSiH2OH": {"spin": "singlet", "reacting_bonds": ["H–O 0.97 Å, order 0.93"], "dipole_D": 2.44, "symmetry_number": 1}, "W(OSiH2OSiH2OH)Cl4": {"spin": "doublet", "reacting_bonds": ["W–O 1.84 Å, order 1.15"], "charges_e": ["W +0.56"], "dipole_D": 5.11, "symmetry_number": 1}, "HCl": {"spin": "singlet", "reacting_bonds": ["H–Cl 1.28 Å, order 0.99"], "dipole_D": 1.26, "symmetry_number": 1}}, "reaction_enthalpy_at_298_K_kJ_mol": {"ωB97M-V": -91.0, "PW6B95-D3(BJ)": -84.2, "PBE0-D3(BJ)": -75.8, "r²SCAN-D4": -77.3, "range": "15.2 kJ/mol, 19% of their mean size", "signs": "agree"}, "of_which_zero_point_kJ_mol": -5.2, "reaction_entropy_at_298_K_J_mol_K": -61.4, "ωB97M-V_reaction_free_energy_at_1_bar_kJ_mol": {"100 °C": -68.6, "200 °C": -63.5, "300 °C": -58.5, "400 °C": -53.8}, "paths": [{"whole_spin": "doublet", "tries": 296, "stages": [{"saddle_between": "the reactants' complex and the products' complex, by descents on the potential, whose saddle is like this one", "imaginary_mode_cm-1": "1009i", "enthalpy_over_the_free_reactants_at_298_K_kJ_mol": {"signs": "agree"}, "of_which_zero_point_kJ_mol": -7.8, "entropy_at_298_K_J_mol_K": -197.7, "parting": ["W–Cl 2.58 Å, order 0.54", "H–O 1.29 Å, order 0.31"], "forming": ["W–O 1.97 Å, order 0.77", "H–Cl 1.48 Å, order 0.60"], "charge_on_the_first_reactants_atoms_e": 0.01, "spin_on_them": 0.99, "structure_Å": "W 0.00 0.00 0.00; Cl 0.66 1.44 -1.59; Cl 0.91 1.42 1.63; Cl -1.18 -1.35 1.86; Cl -1.06 -1.30 -1.56; Cl 1.70 -1.42 0.24; O -1.73 0.80 0.48; H -1.88 -0.16 1.32; Si -2.23 2.38 0.81; H -1.23 3.28 0.21; H -3.57 2.51 0.19; O -2.37 2.55 2.40; Si -1.55 2.65 3.84; H -2.53 3.11 4.85; H -0.44 3.62 3.65; O -1.03 1.19 4.34; H -0.29 0.80 3.85"}], "lowest_complexes_found": [{"what": "the reactants' complex", "enthalpy_over_the_free_reactants_at_298_K_kJ_mol": {"ωB97M-V": -85.9, "PW6B95-D3(BJ)": -83.1, "PBE0-D3(BJ)": -83.4, "r²SCAN-D4": -81.2, "range": "4.7 kJ/mol, 6% of their mean size", "signs": "agree"}, "entropy_at_298_K_J_mol_K": -183.5, "parting": ["W–Cl 2.32 Å, order 1.03", "H–O 0.99 Å, order 0.83"], "forming": ["W–O 2.15 Å, order 0.42", "H–Cl 2.82 Å, order 0.00"], "charge_on_the_first_reactants_atoms_e": -0.22, "spin_on_them": 0.98}]}], "doubts": ["An open 5d shell has strong spin–orbit coupling, which is left out, and can move these energies by tens of kJ/mol.", "Some of these results are doubtful; see the notes after them."], "notes_on_the_results": {"doubts": ["In the product the new group has bent back and binds the metal again (W–O 2.24 Å, order 0.34), which lowers its enthalpy and entropy. A surface may not allow that, unless it's by a neighbouring group of the site itself.", "The proton passes straight from the first OH. ", "Its highest saddle lies below the free reactants in electronic energy, where transition-state theory overstates the rate. No barrier was sought on the way into the complex before it."]}, "run_times": ["search over shapes, conformers and spins, with the learned potential OrbMol-v2, 4 runs (2 to 15 atoms): 10 to 69 s each on 4 vCPUs (AMD EPYC, Intel Xeon).", "ωB97X-D3(BJ) relaxations and vibrations, and single points in four functionals, in PySCF, 2 runs (6 to 15 atoms): 1,793 to 5,421 s each on 16 vCPUs (AMD EPYC).", "ωB97X-D3(BJ) relaxations and vibrations, and single points in four functionals, in PySCF (11 atoms): 267 s on 8 vCPUs (AMD EPYC).", "ωB97X-D3(BJ) relaxations and vibrations, and single points in four functionals, in PySCF (2 atoms): 8 s on 4 vCPUs (AMD EPYC).", "search for a reaction's path, with the learned potential OrbMol-v2, 2 runs (17 atoms): 485 to 505 s each on 16 vCPUs (AMD EPYC, Intel Xeon).", "ωB97X-D3(BJ) saddle search and vibrations, and single points in four functionals, in PySCF (17 atoms): 5,347 s on 16 vCPUs (AMD EPYC).", "ωB97X-D3(BJ) relaxation of a complex, its vibrations, and single points in four functionals, in PySCF (17 atoms): 5,202 s on 16 vCPUs (AMD EPYC)."]}